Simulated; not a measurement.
{"what": "One Ar atom of 25 eV hits Si(100)-(2×1), with one F on each dimer atom, along the normal, as an ion from a plasma would", "aimed_at": "a point 0.1 Å from the highest atom, which is F", "series": "Other records change one of the energy, the projectile, the angle, the aim and the surface.", "method": "Born–Oppenheimer dynamics on r²SCAN forces from plane-wave PAW DFT in VASP, at a cutoff of 400 eV, with the PAW files Si_GW, H_GW, F_GW_new and Ar_GW, the Γ point, Gaussian smearing of 0.08 eV and no dipole correction. Our script moved the atoms by velocity Verlet, with a varying time step. The slab was relaxed in r²SCAN, to forces of 0.02 eV/Å, and starts at rest, with no thermal or zero-point motion. The Ar arrives as a neutral atom with 25 eV far from the surface, and stands for an ion that has been neutralised on its way in. The atoms at the slab's back are on weak springs, with friction and a mass of at least 16 daltons, so that they take up the shock as a deep solid would. Atoms over 6.1 Å to the side of the first contact have a weaker friction, which takes up what would have spread sideways, unless the projectile has touched them or they're off their sites. Spin-polarised states are tried as atoms come loose. They're also tried every 70 steps while a bond is broken. If a trial's state is lower, and the atom or group that gains the moment is loose, that gets the difference back as motion, having been pulled back by too high a state. Otherwise the difference is lost. Whatever comes clear of the slab is taken out of the cell, and its energy is corrected for the rest of its way by calculating it and the slab apart. The run ends 60 fs after the last atom had 1 eV or was on its way out, or at a limit of time or steps. It goes on for up to 510 fs after the hardest collision while a halogen, or a projectile heavier than He, is driven in and most of the energy is potential, since it may then rebound. If a bond has changed, an atom other than H is over 2 Å from its place, or the slab has gained or lost an atom, it's then relaxed with its back held, which is a sudden quench.", "surface": "The slab was cut from the bulk crystal, with 7 atomic layers and an H-capped back. The lowest 2 layers and their H are held. For this impact it was repeated sideways, to 2 times the area and thickened by 2.7 Å of its crystal. The cell is Si₁₄₄F₁₆H₃₂, over 236 Å², and 13.2 Å thick. Here only 64 atoms count as its back, and the rest are free.", "known_errors": "This is one trajectory, and no yield or mean. The first collision changes smoothly with the aim and the energy, but what leaves and what damage stays can change wholly with a shift of a few tenths of an Å, as a real surface's vibrations would bring. The surface is undamaged, where one under a plasma is soon disordered. The electrons stay in their ground state, so an ion's neutralisation energy and any heating of the electrons are left out. Along the part of its path that lies no more than 1 Å outside the slab, Lindhard and Scharff's formula puts the projectile's loss to them at 0.2 eV (under 1% of its energy), which is only a rough guide for so slow an atom. The usual cells' sizes and frictions were tested with the learned potential NEP89 and a ZBL repulsion, on 780 impacts of Ar at 25 to 75 eV on 13 surfaces, against cells of about 800 to 1,500 atoms, which for the amorphous ones were wider but no deeper. The projectile's fate was the same in 97%, and the energy that it kept differed by a mean 0.4% of the impact's. Where either cell lost an atom off its top, both lost as many in about 70%. The counts of broken bonds differed by 28% of their mean. This sort of impact hasn't been checked against measurements.", "depths": "Depths count down from the host's top, which is the highest atom of its own elements in the slab at rest, outside any loose molecule, and are negative above that. Bonds are judged by distance.", "first_atoms_near_the_line_of_flight_in_r²SCAN": [{"atom": "F", "depth_Å": -1.52, "off_the_line_by_Å": 0.11, "bonded_to": "1 Si", "its_shortest_bond_Å": 1.61, "Bader_charge_e": -0.84}, {"atom": "Si", "depth_Å": 0.0, "off_the_line_by_Å": 0.6, "bonded_to": "3 Si and 1 F", "its_shortest_bond_Å": 1.61, "Bader_charge_e": 0.89}, {"atom": "Si", "depth_Å": 1.19, "off_the_line_by_Å": 1.83, "bonded_to": "4 Si", "its_shortest_bond_Å": 2.35}, {"atom": "Si", "depth_Å": 4.0, "off_the_line_by_Å": 1.8, "bonded_to": "4 Si", "its_shortest_bond_Å": 2.34}], "outcome_in_r²SCAN": "The Ar is reflected, and keeps 1.18 eV (4.7% of its energy). Nothing else leaves within 510 fs. Once relaxed, atoms of the slab that have moved by over 1 Å: 1 F (it began 1.5 Å above the host's top). The furthest move is 7.52 Å. Bonds between its remaining atoms that are broken: 1 Si–F and 1 Si–Si. New ones: 2 Si–F (1.76 to 1.77 Å).", "the_trajectory_in_r²SCAN": {"fs": 510, "steps": 206, "the_projectile's_greatest_depth_Å": -1.36, "its_closest_approaches_Å": {"F": 1.52, "Si": 2.79}, "falls_to_a_lower_electronic_state": ["0.28 eV at 318 fs"], "what_came_clear": [{"what": "Ar", "through": "the top", "clear_after_fs": 450, "kinetic_energy_far_away_eV": 1.18, "degrees_from_the_normal": 35, "turned_by_degrees": 145, "cost_of_the_rest_of_its_way_when_taken_out_eV": 0.01}], "greatest_kinetic_energy_of_one_of_the_slab's_atoms_eV": {"Si": {"in_the_trajectory": 10.46, "from_a_head-on_collision_of_two_free_atoms": 24.24}, "F": {"in_the_trajectory": 11.11, "from_a_head-on_collision_of_two_free_atoms": 21.84}}, "where_the_energy_is_at_the_end_eV": {"the_motion_of_all_that_left": 1.18, "the_motion_of_all_that_stayed": 6.26, "potential_energy": 8.74, "taken_up_by_friction": 8.81, "lost_in_changes_of_electronic_state": 0.28, "lost_by_the_total's_error": -0.26}, "some_steps": {"columns": ["fs", "the projectile's depth, Å", "its kinetic energy, eV", "its nearest atom, Å", "the slab's kinetic energy, eV", "the potential energy, eV"], "rows": [[1.2, -4.74, 25.01, "F 3.22", 0.0, -0.01], [7.1, -4.09, 24.86, "F 2.57", 0.0, 0.14], [13.1, -3.44, 22.85, "F 1.94", 0.08, 2.06], [19.9, -2.81, 10.81, "F 1.52", 3.78, 10.45], [21.6, -2.7, 7.23, "F 1.52", 6.24, 11.56], [47.0, -2.23, 0.37, "F 3.40", 18.62, 6.08], [88.1, -1.86, 0.33, "F 3.15", 12.1, 12.67], [129.5, -1.54, 0.18, "F 2.83", 5.71, 18.94], [213.5, -1.41, 0.2, "F 3.08", 9.02, 14.06], [294.3, -2.07, 0.58, "F 3.09", 8.91, 12.2], [387.3, -3.48, 1.15, "F 3.00", 7.38, 10.53], [441.3, -4.54, 1.19, "F 3.57", 6.56, 10.09], [483.3, null, null, null, 5.96, 9.64]]}}, "the_hardest_collision": {"about": "The step with the greatest force on the projectile, before anything had left. Its potential energy counts from the slab at rest and the projectile far away, and is a single point in each method on r²SCAN's structures. ", "fs": 21.6, "depth_Å": -2.7, "nearest_atom": "F", "distance_Å": 1.52, "r²SCAN_force_eV_per_Å": 32.2, "the_projectile's_kinetic_energy_eV": 7.23, "potential_energy_eV": {"r²SCAN": 11.56, "r²SCAN+rVV10": 11.47, "PBEsol": 11.1, "RPBE": 11.9}, "the_methods'_spread": "0.80 eV, which is 3% of the impact's energy", "potential_energy_in_tests_eV": {"r²SCAN with a cutoff of 600 eV": 11.48}}, "afterwards": {"about": "The slab was relaxed in r²SCAN to forces of 0.07 eV/Å, which can leave a few tenths of an eV of strain. The lasting energy is that of this slab, and of each atom or group that was taken out, relaxed and at rest, over the untouched slab's and the free projectile's. The other methods' are single points on r²SCAN's structures. One k-point couples the damage to its periodic images, so each method's value includes +0.17 eV, by which a shifted 2×2 mesh changes r²SCAN's on the same structures.", "lasting_energy_eV (negative is downhill)": {"r²SCAN": 3.28, "r²SCAN+rVV10": 3.24, "PBEsol": 2.94, "RPBE": 3.18}, "methods_on_its_sign": "they agree", "starting_places_with_no_like_atom_within_1_Å": "1 F", "the_furthest_moves_of_over_1_Å": ["F from -0.11 -0.02 1.52 to 4.67 -3.69 -2.98"]}, "starting_structure": {"about": "36 atoms at and beneath the first contact, relaxed in r²SCAN. All places are in Cartesian Å, with x and y from the aim, and z from the host's top. The line of flight crosses x = y = 0 at z = 1.50.", "cell": [[10.872, 10.872, 0.0], [-10.872, 10.872, 0.0], [0.0, 0.0, 27.2]], "r²SCAN_gap_on_these_k-points_eV": 1.16, "atoms": ["F -0.11 -0.02 1.52", "F 2.61 2.69 1.52", "F -2.83 -2.74 1.52", "F -2.58 2.45 1.51", "F 2.86 -2.99 1.51", "F 0.14 5.16 1.51", "F -5.30 -0.27 1.51", "F 5.57 -0.27 1.51", "F 0.14 -5.71 1.51", "Si -0.48 0.36 0.00", "Si -2.19 2.07 0.00", "Si 2.23 3.07 0.00", "Si -3.20 -2.36 0.00", "Si 3.24 -3.37 0.00", "Si 0.52 4.78 0.00", "Si -4.91 -0.65 0.00", "Si 5.96 -0.65 0.00", "Si 1.32 1.27 -1.19", "Si -1.39 -1.45 -1.19", "Si -4.11 -4.17 -1.19", "Si -1.28 3.87 -1.20", "Si -4.00 1.15 -1.20", "Si 4.15 -1.57 -1.20", "Si 1.44 -4.28 -1.20", "Si 4.04 3.98 -1.20", "Si 2.74 -0.15 -2.46", "Si 0.02 -2.87 -2.46", "Si 0.02 2.57 -2.67", "Si -2.69 -0.15 -2.67", "Si 1.38 -1.51 -3.85", "Si 4.10 1.21 -3.85", "Si -1.33 -4.23 -3.85", "Si -1.33 1.21 -4.00", "Si 1.38 3.92 -4.00", "Si -4.05 -1.51 -4.00", "Si 0.05 -0.18 -5.28"]}, "run_times": ["r²SCAN relaxation in VASP (192 atoms): 1,748 s on 32 vCPUs (AMD EPYC).", "single points of a free atom or molecule in VASP, in several spin states (r²SCAN), 2 runs (1 atoms): 32 to 34 s each on 16 vCPUs (AMD EPYC, Intel Xeon).", "a leg of a r²SCAN trajectory in VASP, 4 runs (193 atoms): 4,879 to 7,343 s each on 32 vCPUs (AMD EPYC).", "single points in VASP (r²SCAN, r²SCAN+rVV10, PBEsol, RPBE), 3 runs (192 to 193 atoms): 603 to 756 s each on 32 vCPUs (AMD EPYC, Intel Xeon).", "single points of a free atom or molecule in VASP, in several spin states (r²SCAN, r²SCAN+rVV10, PBEsol, RPBE) (1 atoms): 54 s on 16 vCPUs (AMD EPYC).", "r²SCAN relaxation in VASP, after an impact (192 atoms): 3,296 s on 32 vCPUs (Intel Xeon).", "single point in VASP (r²SCAN), 4 runs (192 to 193 atoms): 310 to 1,005 s each on 32 vCPUs (AMD EPYC, Intel Xeon).", "r²SCAN single point in VASP, with Bader's charges by critic2 (192 atoms): 302 s on 32 vCPUs (Intel Xeon)."]}